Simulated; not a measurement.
{"material": "P-4m2 Si₃Ge(112) [diamond structure (110)] on F-43m GaAs(110)", "family": "junctions of semiconductors and insulators", "design": {"substrate": "GaAs", "film": "Si3Ge", "fit": 1}, "method": "One abrupt interface between two stoichiometric slabs in vacuum, at 0 K, with the film strained to the substrate. Indices are on the axes of each space group's standard setting. Each crystal was relaxed beforehand in r²SCAN+rVV10 in VASP. The learned potential PET-MAD ranked its faces and endings, and with D3 chose the arrangement, and but for magnetic metals and some other magnets set the film's thinning and inner displacements and each slab's far face, which DFT holds as they are. r²SCAN+rVV10 in our DFT code (PAW, 480 eV, dipole correction) relaxed up to 6 Å on each side of the interface, and the same atoms of each slab alone, for up to three pairs of endings. The values are those of the pair with the highest work of separation less the cost of its two cuts, which is the potential's less what the bare slabs gain in DFT. Band edges are those of the unstrained bulk crystals in HSE06, plus any spin–orbit shift from r²SCAN in VASP, lined up by the atoms' potentials in each slab's middle, and followed to the interface along any field there.", "check_against_measurements": {"summary": "The valence offsets were compared with published measurements on 103 pairs, whatever face was measured, and the conduction offsets on 40, many of them derived from measured gaps. They were 0.91 and 0.93 eV off (root mean square). Half of the valence offsets were within 0.38 eV, but 19 missed by over 1 eV, and the worst by 3.9 eV. Sorted afterwards, those with a face that is said to be made neutral by a partly filled plane, or with a warning of a field, did no better than predicting no change, and those with a gap of over 6 eV were about 1.2 eV off. The work and the dipole are unchecked. About a fifth of the library was added after this comparison: most of its magnets, ordered alloys and semimetals, every crystal of over 24 atoms, and those with Pr, Nd or a noble gas.", "properties": {"valence offset": {"bar": "missed, with a mean error in a change of 0.92 eV, against a bar of 0.35 and 1.76 for predicting no change", "least_change_taken_as_resolved": "0.95 eV"}, "conduction offset": {"bar": "missed, with a mean error in a change of 0.70 eV, against a bar of 0.35 and 1.42 for predicting no change", "least_change_taken_as_resolved": "0.95 eV"}}}, "known_limit": "Our DFT code often warns that a k-mesh, which is shifted off Γ, lacks the crystal's symmetry. For 107 bulk crystals with that warning, the HSE06 gaps were within 0.1 eV of VASP's. Its effect on the slabs is untested. A slab of diamond, Si, Ge or a Si–Ge alloy has its far face, away from the interface, capped with hydrogen, which the counts of atoms include.", "warnings": ["Si₃Ge is a small ordered cell, which stands for a crystal whose mixed atoms are usually disordered. Its gap and band edges may differ from a random one's by a few tenths of an eV.", "Nothing tests whether the two crystals would react, or whether this interface could be grown. Other faces, endings or oxygen contents can give very different values."], "substrate": {"formula": "GaAs", "space_group": "F-43m", "lattice_lengths_A": [5.65, 5.65, 5.65], "face": "(110)", "cells_in_the_ending": 1, "outer_planes_before_relaxing": "GaAs, GaAs at 2.0 Å", "hse06_gap_eV": 1.31, "r2scan_rvv10_gap_without_spin_orbit_coupling_eV": 1.02, "spin_orbit_coupling_included": true, "bare_ionisation_energy_eV": 5.17, "bare_electron_affinity_eV": 3.86}, "film": {"formula": "Si3Ge", "space_group": "P-4m2", "lattice_lengths_A": [3.868, 3.868, 5.496], "face": "(112)", "cells_in_the_ending": 1, "outer_planes_before_relaxing": "Si₃Ge, Si₃Ge at 2.0 Å", "note": "The lattice lengths are the unstrained crystal's, and the bare levels the strained film's.", "hse06_gap_eV": 0.82, "r2scan_rvv10_gap_without_spin_orbit_coupling_eV": 0.47, "spin_orbit_coupling_included": true, "bare_ionisation_energy_eV": 5.41, "bare_electron_affinity_eV": 4.58}, "fit": "1 cell of Si₃Ge(112) on 2 of GaAs(110), with [1-10] along [001], in 45.1 Å² and 100 atoms; the film is strained by +3.3% and +3.0% in the plane and −1.6% along its normal", "values": {"valence_offset_eV": -0.01, "conduction_offset_eV": -0.5, "work_of_separation_J_per_m2": 2.35, "shortest_distance_across_A": 2.39, "interface_dipole_eV": 0.22, "alignment": "between types I and II, as the two valence edges are nearly level"}, "standard_errors": {}, "definitions": {"valence_offset_eV": "The film's valence edge less the substrate's.", "conduction_offset_eV": "The film's conduction edge less the substrate's.", "work_of_separation_J_per_m2": "The energy to part the interface into two relaxed slabs, with the film still strained.", "shortest_distance_across_A": "The shortest distance between an atom of the substrate and one of the film.", "interface_dipole_eV": "How far joining raises the film's levels against the substrate's, from where a common vacuum level puts them."}, "search": ["the learned potential PET-MAD, with D3's dispersion, relaxed 32 placings, and has a work of separation of 2.33 J/m² for this one", "GaAs ends, before relaxing and in one cell of its face, in GaAs, GaAs at 2.0 Å", "Si₃Ge ends, before relaxing and in one cell of its face, in Si₃Ge, Si₃Ge at 2.0 Å", "Si₃Ge's indices are on its ordered cell's axes, and its (112) is the (110) face of its parent diamond structure"], "other_endings": [], "bonding": "shortest distance across 2.39 Å (Si–As, the film's atom first); contacts within 1.17 times their covalent radii and 0.7 Å of both atoms' shortest: Si–As 4.4 per nm² at 2.39 Å, Si–Ga 2.2 per nm² at 2.41 Å, Ge–Ga 2.2 per nm² at 2.44 Å", "structure": {"cell_A": [[0.0, 5.65, 0.0], [-7.99, 0.0, 0.0], [0.0, 0.0, 60.48]], "symbols": "Ga As Ga As Ga As Ga As Ga As Ga As Ga As Ga As Ga As Ga As Ga As Ga As Ga As Ga As Ga As Ga As Ga As Ga As Ga As Ga As Ga As Ga As Ga As Ga As Si Ge Si Si Si Ge Si Si Si Ge Si Si Si Ge Si Si Si Ge Si Si Si Ge Si Si Si Ge Si Si Si Ge Si Si Si Ge Si Si Si Ge Si Si Si Ge Si Si Si Ge Si Si H H H H", "substrate_atoms": 48, "positions_from_the_learned_potential_A": [[-2.0, 2.42, 7.72], [-4.0, 1.23, 7.06], [-4.0, 0.01, 9.21], [-2.0, 4.25, 9.31], [-2.0, 2.81, 11.31], [-4.0, 1.39, 11.27], [-3.99, 0.0, 13.29], [-2.0, 4.24, 13.29], [-2.0, 2.82, 15.29], [-3.99, 1.41, 15.29], [-3.99, 0.0, 17.28], [-2.0, 4.24, 17.28], [-2.0, 2.82, 19.28], [-3.99, 1.41, 19.28], [-3.99, 0.0, 21.28], [-2.0, 4.24, 21.28], [-2.0, 2.82, 23.28], [-3.99, 1.41, 23.28], [-3.99, 5.64, 25.26], [-1.99, 4.24, 25.28], [-2.0, 2.81, 27.27], [-3.99, 1.4, 27.26], [-3.99, 0.1, 29.32], [-2.01, 4.27, 29.26], [-6.0, 2.42, 7.72], [-0.01, 1.23, 7.06], [-0.0, 0.01, 9.21], [-6.0, 4.25, 9.31], [-5.99, 2.81, 11.31], [-0.0, 1.39, 11.27], [-7.99, 0.0, 13.29], [-5.99, 4.24, 13.29], [-5.99, 2.82, 15.29], [0.0, 1.41, 15.29], [0.0, 0.0, 17.28], [-5.99, 4.24, 17.28], [-5.99, 2.82, 19.28], [-7.99, 1.41, 19.28], [-7.99, 0.0, 21.28], [-5.99, 4.24, 21.28], [-5.99, 2.82, 23.28], [0.0, 1.41, 23.28], [-7.99, 5.65, 25.26], [-5.99, 4.24, 25.28], [-5.99, 2.82, 27.26], [-7.99, 1.4, 27.26], [-7.99, 0.05, 29.29], [-5.98, 4.27, 29.27], [-4.06, 0.07, 52.15], [-2.02, 4.44, 52.13], [-6.05, 4.42, 52.12], [-0.02, 0.13, 52.11], [-6.06, 2.94, 50.29], [-4.03, 1.58, 50.28], [-0.05, 1.59, 50.26], [-2.02, 2.96, 50.25], [-0.08, 0.13, 48.39], [-6.03, 4.41, 48.38], [-2.05, 4.4, 48.36], [-4.02, 0.14, 48.35], [-2.08, 2.95, 46.48], [-0.05, 1.59, 46.47], [-4.06, 1.58, 46.46], [-6.02, 2.98, 46.45], [-4.07, 0.13, 44.57], [-2.04, 4.42, 44.56], [-6.04, 4.4, 44.55], [-0.02, 0.16, 44.54], [-6.06, 2.95, 42.66], [-4.02, 1.59, 42.65], [-0.04, 1.58, 42.64], [-2.01, 2.98, 42.63], [-0.06, 0.13, 40.75], [-6.01, 4.42, 40.75], [-2.03, 4.4, 40.73], [-3.99, 0.16, 40.72], [-2.04, 2.95, 38.84], [-0.01, 1.59, 38.84], [-4.02, 1.58, 38.82], [-5.98, 2.98, 38.82], [-4.03, 0.13, 36.94], [-2.0, 4.42, 36.93], [-6.01, 4.4, 36.91], [-7.97, 0.16, 36.91], [-6.02, 2.97, 35.03], [-4.0, 1.59, 35.02], [-0.01, 1.59, 35.02], [-1.98, 2.97, 34.99], [-0.03, 0.16, 33.14], [-6.0, 4.42, 33.1], [-2.0, 4.42, 33.1], [-3.97, 0.15, 33.09], [-2.02, 2.94, 31.24], [-0.01, 1.57, 31.2], [-3.99, 1.58, 31.22], [-5.97, 2.91, 31.22], [-4.06, 0.88, 53.41], [-2.0, 3.6, 53.42], [-6.08, 3.64, 53.39], [-0.01, 0.93, 53.38]], "relaxed_positions_A": [[-2.0, 2.42, 7.72], [-4.0, 1.23, 7.06], [-4.0, 0.01, 9.21], [-2.0, 4.25, 9.31], [-2.0, 2.81, 11.31], [-4.0, 1.39, 11.27], [-3.99, 0.0, 13.29], [-2.0, 4.24, 13.29], [-2.0, 2.82, 15.29], [-3.99, 1.41, 15.29], [-3.99, 0.0, 17.28], [-2.0, 4.24, 17.28], [-2.0, 2.82, 19.28], [-3.99, 1.41, 19.28], [-3.99, 0.0, 21.28], [-2.0, 4.24, 21.28], [-2.0, 2.82, 23.28], [-3.99, 1.41, 23.28], [-3.99, 5.64, 25.26], [-1.99, 4.23, 25.28], [-2.0, 2.81, 27.27], [-4.0, 1.4, 27.25], [-3.99, 0.1, 29.33], [-2.01, 4.27, 29.26], [-6.0, 2.42, 7.72], [-0.01, 1.23, 7.06], [-0.0, 0.01, 9.21], [-6.0, 4.25, 9.31], [-5.99, 2.81, 11.31], [-0.0, 1.39, 11.27], [-7.99, 0.0, 13.29], [-5.99, 4.24, 13.29], [-5.99, 2.82, 15.29], [0.0, 1.41, 15.29], [0.0, 0.0, 17.28], [-5.99, 4.24, 17.28], [-5.99, 2.82, 19.28], [-7.99, 1.41, 19.28], [-7.99, 0.0, 21.28], [-5.99, 4.24, 21.28], [-5.99, 2.82, 23.28], [0.0, 1.41, 23.28], [-7.99, 5.65, 25.26], [-5.99, 4.24, 25.27], [-5.99, 2.82, 27.27], [-7.99, 1.4, 27.26], [-7.99, 0.05, 29.3], [-5.98, 4.27, 29.26], [-4.05, 0.08, 52.18], [-2.01, 4.44, 52.17], [-6.04, 4.43, 52.15], [-0.01, 0.14, 52.15], [-6.05, 2.94, 50.32], [-4.03, 1.59, 50.32], [-0.04, 1.59, 50.3], [-2.01, 2.97, 50.29], [-0.07, 0.14, 48.42], [-6.03, 4.42, 48.42], [-2.04, 4.4, 48.4], [-4.01, 0.15, 48.38], [-2.07, 2.96, 46.52], [-0.04, 1.6, 46.51], [-4.05, 1.58, 46.49], [-6.01, 2.98, 46.49], [-4.06, 0.13, 44.61], [-2.03, 4.42, 44.6], [-6.04, 4.4, 44.59], [-0.01, 0.16, 44.58], [-6.05, 2.96, 42.7], [-4.02, 1.6, 42.69], [-0.03, 1.58, 42.68], [-2.0, 2.98, 42.67], [-0.05, 0.13, 40.79], [-6.0, 4.42, 40.78], [-2.02, 4.4, 40.77], [-3.99, 0.16, 40.76], [-2.04, 2.96, 38.88], [-0.0, 1.6, 38.87], [-4.01, 1.58, 38.86], [-5.97, 2.98, 38.85], [-4.02, 0.13, 36.97], [-1.99, 4.42, 36.97], [-6.0, 4.4, 36.95], [-7.96, 0.16, 36.94], [-6.02, 2.97, 35.05], [-4.0, 1.59, 35.05], [-0.0, 1.58, 35.05], [-1.98, 2.98, 35.02], [-0.03, 0.16, 33.15], [-6.0, 4.43, 33.11], [-2.0, 4.42, 33.12], [-3.97, 0.15, 33.12], [-2.02, 2.95, 31.25], [-0.01, 1.57, 31.21], [-3.98, 1.58, 31.23], [-5.97, 2.92, 31.23], [-4.05, 0.88, 53.44], [-1.99, 3.6, 53.46], [-6.07, 3.64, 53.43], [-0.0, 0.94, 53.42]], "largest_force_eV_per_A": 0.014}, "run_times": ["structure search with the learned potential PET-MAD and D3 (100 atoms): 193 s on 16 vCPUs (AMD EPYC).", "r²SCAN+rVV10 potentials and edges of a bulk crystal in our DFT code, 2 runs (2 to 4 atoms): 4 to 9 s each on 16 vCPUs (AMD EPYC, Intel Xeon).", "HSE06 band edges of a bulk crystal in our DFT code, 2 runs (2 to 4 atoms): 7 to 11 s each on 16 vCPUs (AMD EPYC, Intel Xeon).", "r²SCAN+rVV10 relaxation of a slab in our DFT code, 3 runs (48 to 100 atoms): 27 to 183 s each on 16 vCPUs (AMD EPYC, Intel Xeon).", "r²SCAN+rVV10 single point of a slab in our DFT code, 3 runs (48 to 100 atoms): 22 to 251 s each on 16 vCPUs (AMD EPYC)."]}